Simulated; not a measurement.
{"series": "Local modes of H_i–N_i in wurtzite GaN, by charge", "what_changes": "the charge", "about": "These values are gathered from the members' own records, and the series may have further members that aren't given here. A pair of members is compared in the methods that have both. The methods disagree on it if two put it in opposite orders, each by more than any stated margin, and it's otherwise too close to tell if one is within that margin. Signs are counted likewise. A percentage is null where the mean size is within the margin. Agreement between methods doesn't show that they're right.", "quantities": [{"quantity": "the harmonic wavenumber of the highest local vibrational mode of the defect's light atoms and their neighbours, in cm⁻¹", "methods_and_checks": ["Plane-wave PAW DFT in VASP, by finite displacements, in cells of 64 to 224 sites. Each method relaxes the defect itself, on one fixed lattice. A mode counts as local only outside the host's phonon bands, so a defect with none may still vibrate faster than one whose mode lies in a gap between them. Another method's value is for the mode that is highest in r²SCAN, though it may not be that method's own highest. It's r²SCAN's value times their ratio, which may be from a smaller cell or fewer k-points. A small v is a vacancy. For modes of H, r²SCAN passed a check against 43 measured lines, mostly stretches, in Si, Ge, III–V and II–VI compounds and oxides. Taking the anharmonic fundamental where one is given, it was 3.3% off on average and 12% at worst, and its changes between defects in one host were 15% off, with the right sign in all 61 that were over 3%. Ten of those stretches have only a harmonic value, which was 5% too high on average. With the same anharmonic shifts, HSE06 was about 4% off (mostly too high), PBEsol 6% (mostly too low) and RPBE 3%."], "members": [{"member": "0", "note": "In r²SCAN it lies 340% above the host's phonon bands. The light atom with the largest share is H (94%), which is nearest to N at 1.02 Å.", "r²SCAN": 3268.0, "HSE06": 3323.0, "PBEsol": 3100.0, "RPBE": 3187.0}, {"member": "+1", "note": "In r²SCAN it lies 328% above the host's phonon bands. The light atom with the largest share is H (94%), which is nearest to N at 1.03 Å.", "r²SCAN": 3175.0, "HSE06": 3237.0, "PBEsol": 3002.0, "RPBE": 3095.0}], "agreement": {"margin": 10.0, "all methods": {"on_each_member's_sign": {"agree": 2, "disagree": 0}, "on_each_pair's_order": {"agree": 1, "disagree": 0}}, "HSE06 against r²SCAN": {"on_each_member's_sign": {"agree": 2, "disagree": 0}, "on_each_pair's_order": {"agree": 1, "disagree": 0}, "mean_difference": 58.5, "mean_absolute_difference_as_percent_of_the_mean_size": 1.8, "mean_absolute_difference_in_changes_between_members_as_percent_of_their_mean_size": 7.5}, "PBEsol against r²SCAN": {"on_each_member's_sign": {"agree": 2, "disagree": 0}, "on_each_pair's_order": {"agree": 1, "disagree": 0}, "mean_difference": -170.0, "mean_absolute_difference_as_percent_of_the_mean_size": 5.3, "mean_absolute_difference_in_changes_between_members_as_percent_of_their_mean_size": 5.4}, "RPBE against r²SCAN": {"on_each_member's_sign": {"agree": 2, "disagree": 0}, "on_each_pair's_order": {"agree": 1, "disagree": 0}, "mean_difference": -80.5, "mean_absolute_difference_as_percent_of_the_mean_size": 2.5, "mean_absolute_difference_in_changes_between_members_as_percent_of_their_mean_size": 1.1}}}]}